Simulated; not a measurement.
{"series": "Wet etching by H₃O⁺ (hydrolysis), with no further water molecules: Si–NHSiH₃, with NH₂ or F on the centre", "what_changes": "the number of F groups on the centre", "about": "These values are gathered from the members' own records, and the series may have further members that aren't given here. A pair of members is compared in the methods that have both. The methods disagree on it if two put it in opposite orders, each by more than any stated margin, and it's otherwise too close to tell if one is within that margin. Signs are counted likewise. A percentage is null where the mean size is within the margin. Agreement between methods doesn't show that they're right.", "quantities": [{"quantity": "the free-energy barrier at 25 °C, in kJ/mol, as the largest rise from the separate reactants, their complex or an intermediate", "methods_and_checks": ["Each cluster is a free molecule, whose name gives the bond that breaks after a dash, or as atoms 1 and 2 of its SMILES, and one step's rate isn't a film's etch rate. The functionals' values are def2-TZVPD single points by PySCF 2.15.1, in SMD water unless another continuum is named, on B3LYP-D4's structures, which a learned potential proposed, and with B3LYP-D4's vibrations. Any CCSD(T) is Psi4 1.11's DLPNO, with MP2's correction to the basis limit and ωB97M-V's solvation. The separate reactants are the cluster alone, and the etchant with its waters, each at 1 mol/L but for water, which is pure. Every method's barrier is along the path whose top is the lowest found by ωB97M-V, though it may start from a minimum beside that path, and every method's highest free energy is on that same path, which needn't be the lowest by the other methods. These calculations missed their check against measurements. ωB97M-V's barriers are 13 kJ/mol (17%) off on average for molecules in water, and order 49 of 53 clearly different pairs rightly, but its differences are about as far off as the measured ones are large. Against films' etch rates it's 27 kJ/mol (30%) off for Si, Ge and their compounds, and 44 (54%) too low for metals' oxides. It orders only 24 of 35 clear pairs of films rightly, and wrongly makes nitride faster than silica in dilute HF, and Ge slower than Si in H₂O₂.", "The continuum alone hydrates a small ion too weakly, so with few waters the separate reactants lie too high, by tens of kJ/mol where there are none, and the levels above them are too low. The barrier can still be much higher, with so little water to carry a proton or hydrate the group that leaves.", "Water's own path also runs in such a bath, so a barrier above water's doesn't mean that this etchant slows the step."]}, {"quantity": "the path's highest free energy above the separate reactants at 25 °C, in kJ/mol", "methods_and_checks": ["Each cluster is a free molecule, whose name gives the bond that breaks after a dash, or as atoms 1 and 2 of its SMILES, and one step's rate isn't a film's etch rate. The functionals' values are def2-TZVPD single points by PySCF 2.15.1, in SMD water unless another continuum is named, on B3LYP-D4's structures, which a learned potential proposed, and with B3LYP-D4's vibrations. Any CCSD(T) is Psi4 1.11's DLPNO, with MP2's correction to the basis limit and ωB97M-V's solvation. The separate reactants are the cluster alone, and the etchant with its waters, each at 1 mol/L but for water, which is pure. Every method's barrier is along the path whose top is the lowest found by ωB97M-V, though it may start from a minimum beside that path, and every method's highest free energy is on that same path, which needn't be the lowest by the other methods. These calculations missed their check against measurements. ωB97M-V's barriers are 13 kJ/mol (17%) off on average for molecules in water, and order 49 of 53 clearly different pairs rightly, but its differences are about as far off as the measured ones are large. Against films' etch rates it's 27 kJ/mol (30%) off for Si, Ge and their compounds, and 44 (54%) too low for metals' oxides. It orders only 24 of 35 clear pairs of films rightly, and wrongly makes nitride faster than silica in dilute HF, and Ge slower than Si in H₂O₂.", "The continuum alone hydrates a small ion too weakly, so with few waters the separate reactants lie too high, by tens of kJ/mol where there are none, and the levels above them are too low. The barrier can still be much higher, with so little water to carry a proton or hydrate the group that leaves.", "Water's own path also runs in such a bath, so a barrier above water's doesn't mean that this etchant slows the step."], "members": [{"member": "Si(NH₂)₂F–NHSiH₃", "ωB97M-V": -1.5, "PBE0-D3(BJ)": -15.9, "r²SCAN-D4": -17.9, "LC-ωPBE-D3(BJ)": -10.5, "CCSD(T)": 0.8, "ωB97M-V in C-PCM": -26.7}, {"member": "SiF₃–NHSiH₃", "ωB97M-V": 76.7, "PBE0-D3(BJ)": 76.5, "r²SCAN-D4": 71.8, "LC-ωPBE-D3(BJ)": 80.6, "CCSD(T)": 79.1, "ωB97M-V in C-PCM": 63.3}], "agreement": {"margin": 4.0, "all methods": {"on_each_member's_sign": {"agree": 1, "disagree": 0, "too_close_to_tell": 1}, "on_each_pair's_order": {"agree": 1, "disagree": 0}}, "PBE0-D3(BJ) against ωB97M-V": {"on_each_member's_sign": {"agree": 1, "disagree": 0, "too_close_to_tell": 1}, "on_each_pair's_order": {"agree": 1, "disagree": 0}, "mean_difference": -7.3, "mean_absolute_difference_as_percent_of_the_mean_size": 18.7, "mean_absolute_difference_in_changes_between_members_as_percent_of_their_mean_size": 18.2}, "r²SCAN-D4 against ωB97M-V": {"on_each_member's_sign": {"agree": 1, "disagree": 0, "too_close_to_tell": 1}, "on_each_pair's_order": {"agree": 1, "disagree": 0}, "mean_difference": -10.7, "mean_absolute_difference_as_percent_of_the_mean_size": 27.2, "mean_absolute_difference_in_changes_between_members_as_percent_of_their_mean_size": 14.7}, "LC-ωPBE-D3(BJ) against ωB97M-V": {"on_each_member's_sign": {"agree": 1, "disagree": 0, "too_close_to_tell": 1}, "on_each_pair's_order": {"agree": 1, "disagree": 0}, "mean_difference": -2.55, "mean_absolute_difference_as_percent_of_the_mean_size": 16.5, "mean_absolute_difference_in_changes_between_members_as_percent_of_their_mean_size": 16.5}, "CCSD(T) against ωB97M-V": {"on_each_member's_sign": {"agree": 1, "disagree": 0, "too_close_to_tell": 1}, "on_each_pair's_order": {"agree": 1, "disagree": 0}, "mean_difference": 2.35, "mean_absolute_difference_as_percent_of_the_mean_size": 6.0, "mean_absolute_difference_in_changes_between_members_as_percent_of_their_mean_size": 0.1}, "ωB97M-V in C-PCM against ωB97M-V": {"on_each_member's_sign": {"agree": 1, "disagree": 0, "too_close_to_tell": 1}, "on_each_pair's_order": {"agree": 1, "disagree": 0}, "mean_difference": -19.3, "mean_absolute_difference_as_percent_of_the_mean_size": 49.4, "mean_absolute_difference_in_changes_between_members_as_percent_of_their_mean_size": 15.1}}}]}